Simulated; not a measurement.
{"series": "O replaced by 2 X (3.3 per nm², or 4/9 for each (1×1) cell of the unreconstructed face), on bare hexagonal La₂O₃(0001)", "what_changes": "the halogen X", "about": "These values are gathered from the members' own records, and the series may have further members that aren't given here. A pair of members is compared in the methods that have both. The methods disagree on it if two put it in opposite orders, each by more than any stated margin, and it's otherwise too close to tell if one is within that margin. Signs are counted likewise. A percentage is null where the mean size is within the margin. Agreement between methods doesn't show that they're right.", "quantities": [{"quantity": "the mean energy of O(surface) + 2 HX(g) → 2 X(surface) + H₂O(g), in eV", "methods_and_checks": ["r²SCAN+rVV10, on the lowest structures that a search on learned potentials and DFT's relaxations found. A mean or a change counts from the starting surface. RPBE, rev-vdW-DF2 and HSE06 are single points on the r²SCAN+rVV10 structures and lattice, and of those only rev-vdW-DF2 has dispersion. The cell keeps the untreated lattice, so a modified layer can be strained. Energies have no zero-point, thermal or spin–orbit terms, and none is a barrier. These values haven't been checked against measurements."], "members": [{"member": "F", "note": "Back bonds broken in the cell, besides those of the atoms that were exchanged: 26. Added atoms that lie beneath a neighbour: 0. Atoms other than H, N, O, S and halogens that lie over 1.2 Å from the starting places that they best match: 9 La (up to 2.4 Å). With so many moved, another matching of the atoms could give far fewer broken and new bonds. New bonds among the surface's own atoms: 11 La–O.", "r²SCAN+rVV10": -3.17, "RPBE": -2.99, "rev-vdW-DF2": -2.97, "HSE06": -3.27}, {"member": "Cl", "note": "Back bonds broken in the cell, besides those of the atoms that were exchanged: 22. Added atoms that lie beneath a neighbour: 0. Atoms other than H, N, O, S and halogens that lie over 1.2 Å from the starting places that they best match: 9 La (up to 2.4 Å). With so many moved, another matching of the atoms could give far fewer broken and new bonds. New bonds among the surface's own atoms: 8 La–O.", "r²SCAN+rVV10": -3.05, "RPBE": -2.51, "rev-vdW-DF2": -2.79, "HSE06": -3.1}, {"member": "Br", "note": "Back bonds broken in the cell, besides those of the atoms that were exchanged: 22. Added atoms that lie beneath a neighbour: 0. Atoms other than H, N, O, S and halogens that lie over 1.2 Å from the starting places that they best match: 9 La (up to 2.4 Å). With so many moved, another matching of the atoms could give far fewer broken and new bonds. New bonds among the surface's own atoms: 8 La–O.", "r²SCAN+rVV10": -3.06, "RPBE": -2.35, "rev-vdW-DF2": -2.74, "HSE06": -3.04}], "agreement": {"margin": 0.03, "all methods": {"on_each_member's_sign": {"agree": 3, "disagree": 0}, "on_each_pair's_order": {"agree": 2, "disagree": 0, "too_close_to_tell": 1}}, "RPBE against r²SCAN+rVV10": {"on_each_member's_sign": {"agree": 3, "disagree": 0}, "on_each_pair's_order": {"agree": 2, "disagree": 0, "too_close_to_tell": 1}, "mean_difference": 0.477, "mean_absolute_difference_as_percent_of_the_mean_size": 15.4, "mean_absolute_difference_in_changes_between_members_as_percent_of_their_mean_size": 441.7}, "rev-vdW-DF2 against r²SCAN+rVV10": {"on_each_member's_sign": {"agree": 3, "disagree": 0}, "on_each_pair's_order": {"agree": 2, "disagree": 0, "too_close_to_tell": 1}, "mean_difference": 0.26, "mean_absolute_difference_as_percent_of_the_mean_size": 8.4, "mean_absolute_difference_in_changes_between_members_as_percent_of_their_mean_size": 100.0}, "HSE06 against r²SCAN+rVV10": {"on_each_member's_sign": {"agree": 3, "disagree": 0}, "on_each_pair's_order": {"agree": 2, "disagree": 0, "too_close_to_tell": 1}, "mean_difference": -0.0433, "mean_absolute_difference_as_percent_of_the_mean_size": 1.8, "mean_absolute_difference_in_changes_between_members_as_percent_of_their_mean_size": 100.0}}}, {"quantity": "the rise of the vacuum level over the slab's inside, in eV", "methods_and_checks": ["r²SCAN+rVV10, on the lowest structures that a search on learned potentials and DFT's relaxations found. A mean or a change counts from the starting surface. RPBE, rev-vdW-DF2 and HSE06 are single points on the r²SCAN+rVV10 structures and lattice, and of those only rev-vdW-DF2 has dispersion. The cell keeps the untreated lattice, so a modified layer can be strained. Energies have no zero-point, thermal or spin–orbit terms, and none is a barrier. These values haven't been checked against measurements. A rebuilt layer's shift of levels depends on the structure that its search ended in, which all the methods share. In 76 such layers a second search moved it by a mean 22% (0.24 eV) in r²SCAN+rVV10, and by up to 2 eV, with a change of sign. It moved 78 plain overlayers' shifts by a mean 4%, and seven of those by 0.05 to 0.5 eV."], "members": [{"member": "F", "r²SCAN+rVV10": -0.39, "RPBE": -0.29, "rev-vdW-DF2": -0.36, "HSE06": -0.42}, {"member": "Cl", "r²SCAN+rVV10": 1.66, "RPBE": 1.68, "rev-vdW-DF2": 1.54, "HSE06": 1.66}, {"member": "Br", "r²SCAN+rVV10": 1.8, "RPBE": 1.77, "rev-vdW-DF2": 1.64, "HSE06": 1.8}], "agreement": {"margin": 0.03, "all methods": {"on_each_member's_sign": {"agree": 3, "disagree": 0}, "on_each_pair's_order": {"agree": 3, "disagree": 0}}, "RPBE against r²SCAN+rVV10": {"on_each_member's_sign": {"agree": 3, "disagree": 0}, "on_each_pair's_order": {"agree": 3, "disagree": 0}, "mean_difference": 0.03, "mean_absolute_difference_as_percent_of_the_mean_size": 3.9, "mean_absolute_difference_in_changes_between_members_as_percent_of_their_mean_size": 5.9}, "rev-vdW-DF2 against r²SCAN+rVV10": {"on_each_member's_sign": {"agree": 3, "disagree": 0}, "on_each_pair's_order": {"agree": 3, "disagree": 0}, "mean_difference": -0.0833, "mean_absolute_difference_as_percent_of_the_mean_size": 8.1, "mean_absolute_difference_in_changes_between_members_as_percent_of_their_mean_size": 8.7}, "HSE06 against r²SCAN+rVV10": {"on_each_member's_sign": {"agree": 3, "disagree": 0}, "on_each_pair's_order": {"agree": 3, "disagree": 0}, "mean_difference": -0.01, "mean_absolute_difference_as_percent_of_the_mean_size": 0.8, "mean_absolute_difference_in_changes_between_members_as_percent_of_their_mean_size": 1.4}}}, {"quantity": "the energy to take off LaX₃(g), in eV", "methods_and_checks": ["r²SCAN+rVV10. Each value is one local removal from the lowest structure that a search found, with ligands from within 5 Å. What stays behind was only relaxed, so a value is an upper bound, and can jump by several eV between members with the atom that was within reach and how well its hole heals. All the methods share those structures, so their agreement doesn't make such a jump a trend in etching. None has been checked against a measurement. RPBE, rev-vdW-DF2 and HSE06 are single points on the r²SCAN+rVV10 structures and lattice, and of those only rev-vdW-DF2 has dispersion. The cell keeps the untreated lattice, so a modified layer can be strained. Energies have no zero-point, thermal or spin–orbit terms, and none is a barrier."], "members": [{"member": "F", "note": "Bonds cut: 3 La–O and 6 La–F. It had 3 of its 3 ligands already.", "r²SCAN+rVV10": 7.75, "RPBE": 5.31, "rev-vdW-DF2": 7.04, "HSE06": 6.68}, {"member": "Cl", "note": "Bonds cut: 3 La–O and 6 La–Cl. It had 3 of its 3 ligands already. With the rest in its lowest known form it would be 6.03 eV in r²SCAN+rVV10.", "r²SCAN+rVV10": 6.85, "RPBE": 4.01, "rev-vdW-DF2": 6.33, "HSE06": 5.5}, {"member": "Br", "note": "Bonds cut: 3 La–O and 6 La–Br. It had 3 of its 3 ligands already.", "r²SCAN+rVV10": 6.39, "RPBE": 3.26, "rev-vdW-DF2": 5.87, "HSE06": 4.89}], "agreement": {"margin": 0.03, "all methods": {"on_each_member's_sign": {"agree": 3, "disagree": 0}, "on_each_pair's_order": {"agree": 3, "disagree": 0}}, "RPBE against r²SCAN+rVV10": {"on_each_member's_sign": {"agree": 3, "disagree": 0}, "on_each_pair's_order": {"agree": 3, "disagree": 0}, "mean_difference": -2.8, "mean_absolute_difference_as_percent_of_the_mean_size": 40.1, "mean_absolute_difference_in_changes_between_members_as_percent_of_their_mean_size": 50.7}, "rev-vdW-DF2 against r²SCAN+rVV10": {"on_each_member's_sign": {"agree": 3, "disagree": 0}, "on_each_pair's_order": {"agree": 3, "disagree": 0}, "mean_difference": -0.583, "mean_absolute_difference_as_percent_of_the_mean_size": 8.3, "mean_absolute_difference_in_changes_between_members_as_percent_of_their_mean_size": 14.0}, "HSE06 against r²SCAN+rVV10": {"on_each_member's_sign": {"agree": 3, "disagree": 0}, "on_each_pair's_order": {"agree": 3, "disagree": 0}, "mean_difference": -1.31, "mean_absolute_difference_as_percent_of_the_mean_size": 18.7, "mean_absolute_difference_in_changes_between_members_as_percent_of_their_mean_size": 31.6}}}]}